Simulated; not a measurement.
{"material": "Pm-3m LaZn(110) on I4/mmm Cs₂HgO₂(001)", "family": "metals on semiconductors and insulators", "design": {"substrate": "Cs2HgO2", "film": "LaZn", "fit": 1}, "method": "One abrupt interface between two stoichiometric slabs in vacuum, at 0 K, with the film strained to the substrate. Indices are on the axes of each space group's standard setting. Each crystal was relaxed beforehand in r²SCAN+rVV10 in VASP. The learned potential PET-MAD ranked its faces and endings, and with D3 chose the arrangement, and but for magnetic metals and some other magnets set the film's thinning and inner displacements and each slab's far face, which DFT holds as they are. r²SCAN+rVV10 in our DFT code (PAW, 480 eV, dipole correction) relaxed up to 6 Å on each side of the interface, and the same atoms of each slab alone, for up to three pairs of endings. The values are those of the pair with the highest work of separation less the cost of its two cuts, which is the potential's less what the bare slabs gain in DFT. Band edges are those of the unstrained bulk crystals in HSE06, plus any spin–orbit shift from r²SCAN in VASP, lined up by the atoms' potentials in each slab's middle, and followed to the interface along any field there.", "check_against_measurements": {"summary": "The barriers were compared with published measurements on 249 pairs, whatever face was measured and with a pair's two barriers related by its measured gap, and were 0.45 eV off for electrons and 0.53 for holes (root mean square), with the largest misses on wide gaps. Their differences between two substrates under one metal beat predicting none, though for electrons only narrowly without the gaps of over 5 eV, but those between two metals on one substrate didn't: they were 0.44 eV off against 0.38, though 70% of those measured at 0.2 eV or more had the right sign. The works were compared with those of 62 pairs, mostly from liquid drops on ceramics or glass and then raised by 28% (the median by which the solid metals' calculated surface energies exceed their liquids' measured surface tensions), and were 0.76 J/m² too high on average, most of all on nitrides, SiC and diamond, and their differences were worse than predicting none (1.04 against 0.54 J/m²). The dipole is unchecked. Where two metals' barriers were calculated to differ by 0.65 eV or more, the measured difference was typically a third of that, so a ranking of metals is the calculation's, and may not hold in real contacts. The 25 electron barriers that were calculated at 0.6 eV or less, with 1.5 eV or more for holes, were 0.5 eV too low on average. About a fifth of the library was added after this comparison: most of its magnets, ordered alloys and semimetals, every crystal of over 24 atoms, and those with Pr, Nd or a noble gas. Eleven electron barriers with those metals, seven of them Cr's, were then 0.77 eV off, or 0.43 without Cr on BN, which was 2.2 eV too low. Three more were stopped unfinished.", "properties": {"electron barrier": {"bar": "missed, with an error in a change of substrate of 0.63 eV, against a bar of 0.40 and 1.31 for predicting no change", "least_change_taken_as_resolved": "0.65 eV"}, "hole barrier": {"bar": "missed, with an error in a change of substrate of 0.80 eV, against a bar of 0.40 and 1.71 for predicting no change", "least_change_taken_as_resolved": "0.8 eV"}}, "failed": {"a barrier's change between two metals on one substrate": "an error of 0.44 eV, against a bar of 0.40 and 0.38 for predicting no change", "work of separation": "an error in a change of 1.04 J/m², against a bar of 0.45 and 0.54 for predicting no change"}}, "known_limit": "Against measurements of liquid metals on crystals with a gap, this method's works of separation did worse than predicting no change. They are those of ideal, clean faces, and can be many times the measured ones, above all on diamond, SiC and nitrides. Our DFT code often warns that a k-mesh, which is shifted off Γ, lacks the crystal's symmetry. For 107 bulk crystals with that warning, the HSE06 gaps were within 0.1 eV of VASP's. Its effect on the slabs is untested.", "warnings": ["Nothing tests how far the two crystals would react in time, or whether this interface could be grown. Other faces, endings or oxygen contents can give very different values."], "caution": "Some of these results are doubtful; see the notes after them.", "substrate": {"formula": "Cs2HgO2", "space_group": "I4/mmm", "lattice_lengths_A": [4.358, 4.358, 14.579], "face": "(001)", "cells_in_the_ending": 1, "outer_planes_before_relaxing": "Cs, O at 0.4 Å, Hg at 2.4 Å", "on_the_relaxed_bare_face": "each element's outermost atom lies at a depth of 0.0 Å for Cs, 0.5 Å for O and 2.4 Å for Hg", "hse06_gap_eV": 3.41, "r2scan_rvv10_gap_without_spin_orbit_coupling_eV": 2.44, "spin_orbit_coupling_included": true, "bare_ionisation_energy_eV": 3.5, "bare_electron_affinity_eV": 0.1}, "film": {"formula": "LaZn", "space_group": "Pm-3m", "lattice_lengths_A": [3.736, 3.736, 3.736], "face": "(110)", "cells_in_the_ending": 1, "outer_planes_before_relaxing": "LaZn, LaZn at 2.6 Å", "on_the_relaxed_bare_face": "each element's outermost atom lies at a depth of 0.0 Å for La and 0.3 Å for Zn", "note": "The lattice lengths are the unstrained crystal's, and the bare levels the strained film's.", "bare_work_function_eV": 3.1}, "fit": "6 cells of LaZn(110) on 6 of Cs₂HgO₂(001), with [1-12] along [010], in 113.9 Å² and 150 atoms; the film is strained by +1.0% and −4.8% in the plane and +2.3% along its normal", "values": {"electron_barrier_eV": 0.68, "hole_barrier_eV": 2.73, "work_of_separation_J_per_m2": 1.4, "shortest_distance_across_A": 2.16, "interface_dipole_eV": 2.33}, "standard_errors": {}, "definitions": {"electron_barrier_eV": "The substrate's conduction edge less the Fermi level.", "hole_barrier_eV": "The Fermi level less the substrate's valence edge.", "work_of_separation_J_per_m2": "The energy to part the interface into two relaxed slabs, with the film still strained.", "shortest_distance_across_A": "The shortest distance between an atom of the substrate and one of the film.", "interface_dipole_eV": "How far joining raises the film's levels against the substrate's, from where a common vacuum level puts them."}, "search": ["the learned potential PET-MAD, with D3's dispersion, relaxed 32 placings, and has a work of separation of 1.41 J/m² for this one", "Cs₂HgO₂ ends, before relaxing and in one cell of its face, in Cs, O at 0.4 Å, Hg at 2.4 Å", "LaZn ends, before relaxing and in one cell of its face, in LaZn, LaZn at 2.6 Å"], "other_endings": [], "bonding": "shortest distance across 2.16 Å (La–O, the film's atom first); contacts within 1.17 times their covalent radii and 0.7 Å of both atoms' shortest: La–O 7.0 per nm² at 2.16–2.35 Å, La–Cs 0.9 per nm² at 3.70 Å, Zn–Cs 4.4 per nm² at 3.78–4.04 Å", "structure": {"cell_A": [[8.715, 0.0, 0.0], [0.0, 13.073, 0.0], [0.0, 0.0, 48.0]], "symbols": "Cs O Hg O Cs Cs O Hg O Cs Cs O Hg O Cs Cs O Hg O Cs Cs O Hg O Cs Cs O Hg O Cs Cs O Hg O Cs Cs O Hg O Cs Cs O Hg O Cs Cs O Hg O Cs Cs O Hg O Cs Cs O Hg O Cs Cs O Hg O Cs Cs O Hg O Cs Cs O Hg O Cs Cs O Hg O Cs Cs O Hg O Cs Cs O Hg O Cs La Zn La Zn La Zn La Zn La Zn La Zn La Zn La Zn La Zn La Zn La Zn La Zn La Zn La Zn La Zn La Zn La Zn La Zn La Zn La Zn La Zn La Zn La Zn La Zn La Zn La Zn La Zn La Zn La Zn La Zn", "substrate_atoms": 90, "positions_from_the_learned_potential_A": [[2.18, 2.18, 7.36], [4.37, 4.37, 7.92], [0.0, 0.0, 9.88], [0.0, 0.0, 11.85], [2.18, 2.18, 12.26], [0.0, 0.0, 14.76], [2.18, 2.18, 15.17], [2.18, 2.18, 17.16], [2.18, 2.18, 19.14], [4.36, 4.36, 19.55], [2.18, 2.18, 22.05], [4.35, 4.25, 22.84], [8.59, 0.05, 24.69], [8.49, 13.03, 26.74], [2.05, 2.19, 26.78], [2.18, 6.54, 7.36], [4.37, 8.72, 7.92], [0.0, 4.36, 9.88], [0.0, 4.36, 11.85], [2.18, 6.54, 12.26], [0.0, 4.36, 14.76], [2.18, 6.54, 15.17], [2.18, 6.54, 17.16], [2.18, 6.54, 19.14], [4.36, 8.72, 19.55], [2.18, 6.54, 22.05], [4.26, 8.38, 22.28], [8.71, 4.6, 24.73], [8.64, 4.69, 26.78], [2.53, 6.8, 26.55], [2.18, 10.9, 7.36], [4.37, 0.01, 7.92], [0.0, 8.72, 9.88], [0.0, 8.72, 11.85], [2.18, 10.89, 12.26], [0.0, 8.72, 14.76], [2.18, 10.89, 15.17], [2.18, 10.89, 17.16], [2.18, 10.89, 19.14], [4.36, 13.07, 19.55], [2.18, 10.89, 22.05], [4.41, 0.19, 23.1], [8.7, 8.13, 24.29], [0.44, 7.47, 28.45], [1.92, 10.65, 26.19], [6.54, 2.18, 7.36], [0.01, 4.37, 7.92], [4.36, 0.0, 9.88], [4.36, 0.0, 11.85], [6.54, 2.18, 12.26], [4.36, 0.0, 14.76], [6.54, 2.18, 15.17], [6.54, 2.18, 17.16], [6.54, 2.18, 19.14], [8.72, 4.36, 19.55], [6.54, 2.18, 22.05], [8.71, 4.25, 22.81], [4.53, 12.74, 24.96], [4.6, 12.28, 26.95], [6.59, 2.25, 26.5], [6.54, 6.54, 7.36], [0.01, 8.72, 7.92], [4.36, 4.36, 9.88], [4.36, 4.36, 11.85], [6.54, 6.54, 12.26], [4.36, 4.36, 14.76], [6.54, 6.54, 15.17], [6.54, 6.54, 17.16], [6.54, 6.54, 19.14], [8.72, 8.72, 19.55], [6.54, 6.54, 22.05], [8.71, 9.16, 22.4], [4.36, 4.27, 24.77], [4.44, 4.27, 26.83], [6.33, 6.84, 26.61], [6.54, 10.9, 7.36], [0.01, 0.01, 7.92], [4.36, 8.72, 9.88], [4.36, 8.72, 11.85], [6.54, 10.89, 12.26], [4.36, 8.72, 14.76], [6.54, 10.89, 15.17], [6.54, 10.89, 17.16], [6.54, 10.89, 19.14], [8.72, 13.07, 19.55], [6.54, 10.89, 22.05], [8.7, 0.16, 22.77], [4.54, 9.01, 24.32], [3.21, 9.69, 28.47], [6.92, 10.39, 26.52], [1.98, 8.68, 40.64], [4.88, 7.59, 40.44], [3.41, 6.51, 37.86], [3.41, 9.79, 38.09], [1.95, 8.7, 35.27], [4.86, 7.62, 35.27], [3.39, 6.81, 32.84], [3.5, 10.09, 32.34], [1.75, 8.68, 29.78], [4.81, 6.85, 30.26], [1.98, 2.14, 40.64], [4.88, 1.05, 40.44], [3.41, 13.05, 37.86], [3.41, 3.26, 38.09], [1.95, 2.17, 35.27], [4.86, 1.08, 35.27], [3.43, 0.11, 32.68], [3.75, 3.77, 32.34], [2.08, 2.08, 30.56], [5.21, 1.25, 30.17], [4.88, 10.86, 40.64], [7.79, 9.77, 40.44], [6.31, 8.69, 37.86], [6.32, 11.97, 38.09], [4.86, 10.88, 35.27], [7.76, 9.79, 35.27], [6.3, 8.7, 32.29], [6.42, 12.12, 32.01], [4.37, 11.45, 29.05], [7.67, 10.52, 30.27], [4.88, 4.32, 40.64], [7.79, 3.23, 40.44], [6.31, 2.16, 37.86], [6.32, 5.44, 38.09], [4.86, 4.35, 35.27], [7.76, 3.26, 35.27], [6.31, 2.18, 32.75], [6.28, 5.39, 32.04], [4.78, 4.12, 29.12], [7.61, 2.78, 30.17], [7.79, 13.04, 40.64], [1.98, 11.95, 40.44], [0.5, 10.87, 37.86], [0.51, 1.08, 38.09], [7.76, 13.06, 35.27], [1.95, 11.97, 35.27], [0.47, 10.63, 32.83], [0.14, 0.59, 32.24], [8.02, 0.05, 29.02], [1.62, 12.0, 30.47], [7.79, 6.5, 40.64], [1.98, 5.41, 40.44], [0.5, 4.33, 37.86], [0.51, 7.61, 38.09], [7.76, 6.53, 35.27], [1.95, 5.44, 35.27], [0.5, 4.2, 32.67], [0.34, 7.27, 32.43], [8.55, 5.44, 28.92], [2.45, 5.33, 30.46]], "relaxed_positions_A": [[2.18, 2.18, 7.36], [4.37, 4.37, 7.92], [0.0, 0.0, 9.88], [0.0, 0.0, 11.85], [2.18, 2.18, 12.26], [0.0, 0.0, 14.76], [2.18, 2.18, 15.17], [2.18, 2.18, 17.16], [2.18, 2.18, 19.14], [4.36, 4.36, 19.55], [2.18, 2.18, 22.05], [4.37, 4.33, 22.81], [8.66, 0.07, 24.6], [8.55, 13.0, 26.63], [2.11, 2.18, 26.71], [2.18, 6.54, 7.36], [4.37, 8.72, 7.92], [0.0, 4.36, 9.88], [0.0, 4.36, 11.85], [2.18, 6.54, 12.26], [0.0, 4.36, 14.76], [2.18, 6.54, 15.17], [2.18, 6.54, 17.16], [2.18, 6.54, 19.14], [4.36, 8.72, 19.55], [2.18, 6.54, 22.05], [4.25, 8.77, 22.2], [8.63, 4.59, 24.71], [8.53, 4.64, 26.73], [2.52, 6.66, 26.64], [2.18, 10.9, 7.36], [4.37, 0.01, 7.92], [0.0, 8.72, 9.88], [0.0, 8.72, 11.85], [2.18, 10.89, 12.26], [0.0, 8.72, 14.76], [2.18, 10.89, 15.17], [2.18, 10.89, 17.16], [2.18, 10.89, 19.14], [4.36, 13.07, 19.55], [2.18, 10.89, 22.05], [4.38, 0.2, 22.94], [8.73, 8.14, 24.29], [0.44, 7.4, 28.44], [1.92, 10.6, 26.18], [6.54, 2.18, 7.36], [0.01, 4.37, 7.92], [4.36, 0.0, 9.88], [4.36, 0.0, 11.85], [6.54, 2.18, 12.26], [4.36, 0.0, 14.76], [6.54, 2.18, 15.17], [6.54, 2.18, 17.16], [6.54, 2.18, 19.14], [8.72, 4.36, 19.55], [6.54, 2.18, 22.05], [8.7, 4.36, 22.76], [4.45, 12.77, 24.82], [4.52, 12.22, 26.75], [6.57, 2.17, 26.52], [6.54, 6.54, 7.36], [0.01, 8.72, 7.92], [4.36, 4.36, 9.88], [4.36, 4.36, 11.85], [6.54, 6.54, 12.26], [4.36, 4.36, 14.76], [6.54, 6.54, 15.17], [6.54, 6.54, 17.16], [6.54, 6.54, 19.14], [8.72, 8.72, 19.55], [6.54, 6.54, 22.05], [8.68, 8.98, 22.29], [4.46, 4.33, 24.75], [4.56, 4.32, 26.79], [6.35, 6.96, 26.81], [6.54, 10.9, 7.36], [0.01, 0.01, 7.92], [4.36, 8.72, 9.88], [4.36, 8.72, 11.85], [6.54, 10.89, 12.26], [4.36, 8.72, 14.76], [6.54, 10.89, 15.17], [6.54, 10.89, 17.16], [6.54, 10.89, 19.14], [8.72, 13.07, 19.55], [6.54, 10.89, 22.05], [8.71, 0.16, 22.67], [4.47, 8.66, 24.32], [3.22, 9.61, 28.41], [6.89, 10.46, 26.3], [1.94, 8.65, 40.7], [4.85, 7.56, 40.49], [3.37, 6.49, 37.91], [3.38, 9.77, 38.14], [1.92, 8.68, 35.32], [4.82, 7.59, 35.32], [3.34, 6.77, 32.81], [3.39, 10.13, 32.31], [1.72, 8.65, 29.76], [4.95, 6.87, 30.32], [1.94, 2.11, 40.7], [4.85, 1.02, 40.49], [3.37, 13.02, 37.91], [3.38, 3.23, 38.14], [1.92, 2.14, 35.32], [4.82, 1.05, 35.32], [3.39, 0.14, 32.66], [3.75, 3.75, 32.29], [2.1, 2.06, 30.41], [5.25, 1.19, 30.19], [4.85, 10.83, 40.7], [7.75, 9.74, 40.49], [6.28, 8.67, 37.91], [6.28, 11.95, 38.14], [4.82, 10.86, 35.32], [7.73, 9.77, 35.32], [6.28, 8.81, 32.45], [6.43, 12.2, 31.85], [4.35, 11.4, 28.93], [7.52, 10.42, 30.1], [4.85, 4.29, 40.7], [7.75, 3.2, 40.49], [6.28, 2.13, 37.91], [6.28, 5.41, 38.14], [4.82, 4.32, 35.32], [7.73, 3.23, 35.32], [6.32, 2.18, 32.78], [6.28, 5.44, 32.21], [4.85, 4.09, 29.1], [7.66, 2.65, 30.19], [7.75, 13.01, 40.7], [1.94, 11.92, 40.49], [0.47, 10.84, 37.91], [0.47, 1.05, 38.14], [7.73, 13.04, 35.32], [1.92, 11.95, 35.32], [0.35, 10.62, 32.77], [0.14, 0.59, 32.15], [8.1, -0.03, 28.93], [1.67, 11.94, 30.48], [7.75, 6.47, 40.7], [1.94, 5.38, 40.49], [0.47, 4.31, 37.91], [0.47, 7.59, 38.14], [7.73, 6.5, 35.32], [1.92, 5.41, 35.32], [0.53, 4.07, 32.66], [0.26, 7.17, 32.4], [8.53, 5.39, 28.91], [2.48, 5.29, 30.43]], "largest_force_eV_per_A": 0.064}, "notes_on_the_results": {"warnings": ["The joined cell has rearranged, moving an atom of O in Cs₂HgO₂ by 2.5 Å and an atom of La in LaZn by 1.7 Å, and another search could end elsewhere.", "The crystals have begun to react or mix, and the values include that. These atoms have lost at least half of their shortest bonds to their own crystal, and are bonded to the other: 2 O of Cs₂HgO₂ (from Hg to La) and 1 Cs of Cs₂HgO₂ (from O to La).", "In the joined cell, through much of the slab of LaZn, some distances between neighbours have changed by about 0.4 Å beyond any strain, so it may no longer have the structure that is named."]}, "run_times": ["structure search with the learned potential PET-MAD and D3 (150 atoms): 410 s on 16 vCPUs (AMD EPYC).", "r²SCAN+rVV10 potentials and edges of a bulk crystal in our DFT code (5 atoms): 7 s on 16 vCPUs (AMD EPYC).", "HSE06 band edges of a bulk crystal in our DFT code (5 atoms): 11 s on 16 vCPUs (AMD EPYC).", "r²SCAN+rVV10 relaxation of a slab in our DFT code (150 atoms): 2,913 s on 16 vCPUs (Intel Xeon).", "r²SCAN+rVV10 single point of a slab in our DFT code (150 atoms): 219 s on 60 vCPUs (AMD EPYC).", "r²SCAN+rVV10 relaxation of a slab in our DFT code (90 atoms): 142 s on 16 vCPUs (Intel Xeon).", "r²SCAN+rVV10 single point of a slab in our DFT code (90 atoms): 328 s on 16 vCPUs (Intel Xeon).", "r²SCAN+rVV10 relaxation of a slab in our DFT code (60 atoms): 248 s on 16 vCPUs (Intel Xeon).", "r²SCAN+rVV10 single point of a slab in our DFT code (60 atoms): 369 s on 16 vCPUs (Intel Xeon)."]}